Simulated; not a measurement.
{"material": "Fm-3m TaC(100) on Fm-3m Ar(111)", "family": "metals on semiconductors and insulators", "design": {"substrate": "Ar", "film": "TaC", "fit": 1}, "method": "One abrupt interface between two stoichiometric slabs in vacuum, at 0 K, with the film strained to the substrate. Indices are on the axes of each space group's standard setting. Each crystal was relaxed beforehand in r²SCAN+rVV10 in VASP. The learned potential PET-MAD ranked its faces and endings, and with D3 chose the arrangement, and but for magnetic metals and some other magnets set the film's thinning and inner displacements and each slab's far face, which DFT holds as they are. r²SCAN+rVV10 in our DFT code (PAW, 480 eV, dipole correction) relaxed up to 6 Å on each side of the interface, and the same atoms of each slab alone, for up to three pairs of endings. The values are those of the pair with the highest work of separation less the cost of its two cuts, which is the potential's less what the bare slabs gain in DFT. Band edges are those of the unstrained bulk crystals in HSE06, plus any spin–orbit shift from r²SCAN in VASP, lined up by the atoms' potentials in each slab's middle, and followed to the interface along any field there.", "check_against_measurements": {"summary": "The barriers were compared with published measurements on 249 pairs, whatever face was measured and with a pair's two barriers related by its measured gap, and were 0.45 eV off for electrons and 0.53 for holes (root mean square), with the largest misses on wide gaps. Their differences between two substrates under one metal beat predicting none, though for electrons only narrowly without the gaps of over 5 eV, but those between two metals on one substrate didn't: they were 0.44 eV off against 0.38, though 70% of those measured at 0.2 eV or more had the right sign. The works were compared with those of 62 pairs, mostly from liquid drops on ceramics or glass and then raised by 28% (the median by which the solid metals' calculated surface energies exceed their liquids' measured surface tensions), and were 0.76 J/m² too high on average, most of all on nitrides, SiC and diamond, and their differences were worse than predicting none (1.04 against 0.54 J/m²). The dipole is unchecked. Where two metals' barriers were calculated to differ by 0.65 eV or more, the measured difference was typically a third of that, so a ranking of metals is the calculation's, and may not hold in real contacts. The 25 electron barriers that were calculated at 0.6 eV or less, with 1.5 eV or more for holes, were 0.5 eV too low on average. About a fifth of the library was added after this comparison: most of its magnets, ordered alloys and semimetals, every crystal of over 24 atoms, and those with Pr, Nd or a noble gas. Eleven electron barriers with those metals, seven of them Cr's, were then 0.77 eV off, or 0.43 without Cr on BN, which was 2.2 eV too low. Three more were stopped unfinished.", "properties": {"electron barrier": {"bar": "missed, with an error in a change of substrate of 0.63 eV, against a bar of 0.40 and 1.31 for predicting no change", "least_change_taken_as_resolved": "0.65 eV"}, "hole barrier": {"bar": "missed, with an error in a change of substrate of 0.80 eV, against a bar of 0.40 and 1.71 for predicting no change", "least_change_taken_as_resolved": "0.8 eV"}}, "failed": {"a barrier's change between two metals on one substrate": "an error of 0.44 eV, against a bar of 0.40 and 0.38 for predicting no change", "work of separation": "an error in a change of 1.04 J/m², against a bar of 0.45 and 0.54 for predicting no change"}}, "warnings": ["Nothing tests how far the two crystals would react in time, or whether this interface could be grown. Other faces, endings or oxygen contents can give very different values."], "caution": "Some of these results are doubtful; see the notes after them.", "substrate": {"formula": "Ar", "space_group": "Fm-3m", "lattice_lengths_A": [5.176, 5.176, 5.176], "face": "(111)", "cells_in_the_ending": 1, "outer_planes_before_relaxing": "Ar, Ar at 3.0 Å", "hse06_gap_eV": 10.41, "r2scan_rvv10_gap_without_spin_orbit_coupling_eV": 9.53, "spin_orbit_coupling_included": false, "bare_ionisation_energy_eV": 10.9, "bare_electron_affinity_eV": 0.49}, "film": {"formula": "TaC", "space_group": "Fm-3m", "lattice_lengths_A": [4.455, 4.455, 4.455], "face": "(100)", "cells_in_the_ending": 1, "outer_planes_before_relaxing": "TaC, TaC at 2.2 Å", "on_the_relaxed_bare_face": "each element's outermost atom lies at a depth of 0.0 Å for C and 0.2 Å for Ta", "note": "The lattice lengths are the unstrained crystal's, and the bare levels the strained film's.", "bare_work_function_eV": 3.65}, "fit": "6 cells of TaC(100) on 5 of Ar(111), with [01-1] along [1-21], in 58.0 Å² and 107 atoms; the film is strained by +0.6% and −3.2% in the plane and +0.5% along its normal", "values": {"electron_barrier_eV": 2.68, "hole_barrier_eV": 7.73, "work_of_separation_J_per_m2": 0.22, "shortest_distance_across_A": 3.5, "interface_dipole_eV": 0.47}, "standard_errors": {}, "definitions": {"electron_barrier_eV": "The substrate's conduction edge less the Fermi level.", "hole_barrier_eV": "The Fermi level less the substrate's valence edge.", "work_of_separation_J_per_m2": "The energy to part the interface into two relaxed slabs, with the film still strained.", "shortest_distance_across_A": "The shortest distance between an atom of the substrate and one of the film.", "interface_dipole_eV": "How far joining raises the film's levels against the substrate's, from where a common vacuum level puts them."}, "search": ["the learned potential PET-MAD, with D3's dispersion, relaxed 32 placings, and has a work of separation of 0.23 J/m² for this one", "TaC ends, before relaxing and in one cell of its face, in TaC, TaC at 2.2 Å"], "other_endings": [], "bonding": "shortest distance across 3.50 Å (Ta–Ar, the film's atom first); contacts within 1.17 times their covalent radii and 0.7 Å of both atoms' shortest: none", "structure": {"cell_A": [[0.0, 6.34, 0.0], [-9.151, -3.17, 0.0], [0.0, 0.0, 48.0]], "symbols": "Ar Ar Ar Ar Ar Ar Ar Ar Ar Ar Ar Ar Ar Ar Ar Ar Ar Ar Ar Ar Ar Ar Ar Ar Ar Ar Ar Ar Ar Ar Ar Ar Ar Ar Ar Ta C Ta C Ta C Ta C Ta C Ta C Ta C Ta C Ta C Ta C Ta C Ta C Ta C Ta C Ta C Ta C Ta C Ta C Ta C Ta C Ta C Ta C Ta C Ta C Ta C Ta C Ta C Ta C Ta C Ta C Ta C Ta C Ta C Ta C Ta C Ta C", "substrate_atoms": 35, "positions_from_the_learned_potential_A": [[-7.35, -0.01, 7.41], [-5.53, 1.04, 10.5], [-7.32, 2.11, 13.64], [-7.32, -0.0, 16.63], [-5.49, 1.06, 19.61], [-7.24, 2.09, 22.71], [-7.19, -0.01, 25.67], [-3.69, -0.01, 7.41], [-1.87, 1.04, 10.5], [-3.66, 2.11, 13.64], [-3.66, -0.0, 16.63], [-1.83, 1.06, 19.61], [-3.59, 2.07, 22.7], [-3.52, -0.03, 25.78], [-5.52, 3.16, 7.41], [-3.7, 4.21, 10.5], [-5.49, -1.06, 13.64], [-5.49, 3.17, 16.63], [-3.66, 4.23, 19.61], [-5.39, -1.12, 22.71], [-5.47, 3.14, 25.78], [-0.03, 6.33, 7.41], [-7.36, -2.13, 10.5], [0.0, 2.11, 13.64], [0.0, 0.0, 16.63], [-7.32, -2.11, 19.61], [-9.05, -1.08, 22.69], [-9.06, 3.16, 25.81], [-1.86, 3.16, 7.41], [-0.04, 4.21, 10.5], [-1.83, 5.28, 13.64], [-1.83, 3.17, 16.63], [0.0, 4.23, 19.61], [-1.74, 5.3, 22.71], [-1.79, 3.15, 25.64], [-4.53, 4.48, 40.36], [-3.01, -0.27, 40.59], [-3.01, 2.9, 38.21], [-4.54, 4.48, 38.29], [-4.54, 4.48, 36.04], [-6.06, 2.9, 36.04], [-3.01, 2.9, 33.78], [-4.54, 4.48, 33.83], [-4.54, 4.48, 31.63], [-3.01, 2.9, 31.55], [-3.01, 2.9, 29.49], [-4.53, 4.48, 29.24], [-4.53, 1.31, 40.36], [-3.01, 2.9, 40.59], [-3.01, -0.27, 38.21], [-4.54, 1.31, 38.29], [-4.54, 1.31, 36.04], [-6.06, -0.27, 36.04], [-3.01, -0.27, 33.78], [-4.54, 1.31, 33.83], [-4.54, 1.31, 31.63], [-3.01, -0.27, 31.55], [-3.01, -0.27, 29.48], [-4.53, 1.31, 29.24], [-7.58, -1.86, 40.36], [-6.06, -0.27, 40.59], [-6.06, 2.9, 38.21], [-7.59, -1.86, 38.29], [-7.59, -1.86, 36.04], [-9.11, 2.9, 36.04], [-6.06, 2.9, 33.78], [-7.59, -1.86, 33.83], [-7.59, -1.86, 31.63], [-6.06, 2.9, 31.55], [-6.06, 2.9, 29.48], [-7.58, -1.86, 29.23], [-7.58, 1.31, 40.36], [-6.06, 2.9, 40.59], [-6.06, -0.27, 38.21], [-7.59, 1.31, 38.29], [-7.59, 1.31, 36.04], [-9.11, -0.27, 36.04], [-6.06, -0.27, 33.78], [-7.59, 1.31, 33.83], [-7.59, 1.31, 31.63], [-6.06, -0.27, 31.55], [-6.06, -0.27, 29.49], [-7.58, 1.31, 29.24], [-1.48, 1.31, 40.36], [-9.11, -0.27, 40.59], [-9.11, 2.9, 38.21], [-1.49, 1.31, 38.29], [-1.49, 1.31, 36.04], [-3.01, -0.27, 36.04], [-9.11, 2.9, 33.78], [-1.49, 1.31, 33.83], [-1.49, 1.31, 31.63], [-9.11, 2.9, 31.55], [-9.11, 2.9, 29.48], [-1.48, 1.31, 29.23], [-1.48, 4.48, 40.36], [-9.11, 2.9, 40.59], [-9.11, -0.27, 38.21], [-1.49, 4.48, 38.29], [-1.49, 4.48, 36.04], [-3.01, 2.9, 36.04], [-9.11, -0.27, 33.78], [-1.49, 4.48, 33.83], [-1.49, 4.48, 31.63], [-9.11, -0.27, 31.55], [-9.11, -0.27, 29.48], [-1.48, 4.48, 29.24]], "relaxed_positions_A": [[-7.35, -0.01, 7.41], [-5.53, 1.04, 10.5], [-7.32, 2.11, 13.64], [-7.32, 0.0, 16.63], [-5.49, 1.06, 19.61], [-7.29, 2.08, 22.74], [-7.23, -0.13, 25.76], [-3.69, -0.01, 7.41], [-1.87, 1.04, 10.5], [-3.66, 2.11, 13.64], [-3.66, 0.0, 16.63], [-1.83, 1.06, 19.61], [-3.63, 2.07, 22.74], [-3.57, -0.12, 25.86], [-5.52, 3.16, 7.41], [-3.7, 4.21, 10.5], [-5.49, -1.06, 13.64], [-5.49, 3.17, 16.63], [-3.66, 4.23, 19.61], [-5.45, -1.1, 22.73], [-5.48, 3.06, 25.84], [-0.03, 6.33, 7.41], [-7.36, -2.13, 10.5], [0.0, 2.11, 13.64], [0.0, 0.0, 16.63], [-7.32, -2.11, 19.61], [-9.1, -1.1, 22.73], [-9.08, 3.04, 25.91], [-1.86, 3.16, 7.41], [-0.04, 4.21, 10.5], [-1.83, 5.28, 13.64], [-1.83, 3.17, 16.63], [0.0, 4.23, 19.61], [-1.79, 5.25, 22.74], [-1.77, 3.05, 25.76], [-4.53, 4.5, 40.31], [-3.0, -0.26, 40.54], [-3.01, 2.91, 38.16], [-4.53, 4.5, 38.24], [-4.53, 4.49, 35.98], [-6.06, 2.91, 35.98], [-3.01, 2.91, 33.71], [-4.53, 4.49, 33.78], [-4.54, 4.5, 31.56], [-3.01, 2.91, 31.49], [-3.01, 2.91, 29.42], [-4.53, 4.5, 29.2], [-4.53, 1.33, 40.31], [-3.0, 2.91, 40.54], [-3.01, -0.26, 38.16], [-4.53, 1.33, 38.24], [-4.53, 1.32, 35.98], [-6.06, -0.26, 35.98], [-3.01, -0.26, 33.71], [-4.54, 1.32, 33.78], [-4.53, 1.32, 31.56], [-3.01, -0.26, 31.49], [-3.01, -0.26, 29.42], [-4.54, 1.33, 29.2], [-7.58, -1.84, 40.31], [-6.05, -0.26, 40.54], [-6.06, 2.91, 38.16], [-7.58, -1.84, 38.24], [-7.58, -1.84, 35.98], [-9.11, 2.91, 35.98], [-6.06, 2.91, 33.71], [-7.59, -1.84, 33.78], [-7.58, -1.85, 31.56], [-6.06, 2.91, 31.49], [-6.06, 2.91, 29.42], [-7.58, -1.84, 29.2], [-7.58, 1.33, 40.31], [-6.05, 2.91, 40.54], [-6.06, -0.26, 38.16], [-7.58, 1.33, 38.24], [-7.58, 1.32, 35.98], [-9.11, -0.26, 35.98], [-6.06, -0.26, 33.71], [-7.58, 1.32, 33.78], [-7.59, 1.33, 31.56], [-6.06, -0.26, 31.49], [-6.06, -0.26, 29.42], [-7.58, 1.33, 29.2], [-1.48, 1.33, 40.31], [-9.11, -0.26, 40.54], [-9.11, 2.91, 38.16], [-1.48, 1.33, 38.24], [-1.48, 1.32, 35.98], [-3.01, -0.26, 35.98], [-9.11, 2.91, 33.71], [-1.48, 1.33, 33.78], [-1.48, 1.32, 31.56], [-9.11, 2.91, 31.5], [-9.11, 2.91, 29.41], [-1.49, 1.33, 29.2], [-1.48, 4.5, 40.31], [-9.11, 2.91, 40.54], [-9.11, -0.26, 38.16], [-1.48, 4.5, 38.24], [-1.48, 4.49, 35.98], [-3.01, 2.91, 35.98], [-9.11, -0.26, 33.71], [-1.48, 4.49, 33.78], [-1.49, 4.5, 31.56], [-9.11, -0.26, 31.49], [-9.11, -0.26, 29.42], [-1.48, 4.5, 29.2]], "largest_force_eV_per_A": 0.078}, "notes_on_the_results": {"known_limit": "Against measurements of liquid metals on crystals with a gap, this method's works of separation did worse than predicting no change. They are those of ideal, clean faces, and can be many times the measured ones, above all on diamond, SiC and nitrides. Our DFT code often warns that a k-mesh, which is shifted off Γ, lacks the crystal's symmetry. For 107 bulk crystals with that warning, the HSE06 gaps were within 0.1 eV of VASP's. Its effect on the slabs is untested. "}, "run_times": ["structure search with the learned potential PET-MAD and D3 (107 atoms): 153 s on 16 vCPUs (AMD EPYC).", "r²SCAN+rVV10 potentials and edges of a bulk crystal in our DFT code (1 atoms): 9 s on 16 vCPUs (Intel Xeon).", "HSE06 band edges of a bulk crystal in our DFT code (1 atoms): 5 s on 16 vCPUs (AMD EPYC).", "r²SCAN+rVV10 relaxation of a slab in our DFT code, 3 runs (35 to 107 atoms): 32 to 472 s each on 16 vCPUs (Intel Xeon).", "r²SCAN+rVV10 single point of a slab in our DFT code, 3 runs (35 to 107 atoms): 56 to 300 s each on 16 vCPUs (Intel Xeon)."]}